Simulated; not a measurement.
{"material": "I4/mmm Ba₂ZrS₄(001) on I23 Bi₁₂GeO₂₀(100)", "family": "junctions of semiconductors and insulators", "design": {"substrate": "Bi12GeO20", "film": "Ba2ZrS4", "fit": 1}, "method": "One abrupt interface between two stoichiometric slabs in vacuum, at 0 K, with the film strained to the substrate. Indices are on the axes of each space group's standard setting. Each crystal was relaxed beforehand in r²SCAN+rVV10 in VASP. The learned potential PET-MAD ranked its faces and endings, and with D3 chose the arrangement, and but for magnetic metals and some other magnets set the film's thinning and inner displacements and each slab's far face, which DFT holds as they are. r²SCAN+rVV10 in our DFT code (PAW, 480 eV, dipole correction) relaxed up to 6 Å on each side of the interface, and the same atoms of each slab alone, for up to three pairs of endings. The values are those of the pair with the highest work of separation less the cost of its two cuts, which is the potential's less what the bare slabs gain in DFT. Band edges are those of the unstrained bulk crystals in HSE06, plus any spin–orbit shift, lined up by the atoms' potentials in each slab's middle, and followed to the interface along any field there. The spin–orbit shifts of Bi₁₂GeO₂₀ are HSE06's own, on that build. They're how far the whole zone's edges move, against the mean potential, when the coupling is turned on. The spin–orbit shifts of Ba₂ZrS₄ are from r²SCAN in VASP.", "check_against_measurements": {"summary": "The valence offsets were compared with published measurements on 103 pairs, whatever face was measured, and the conduction offsets on 40, many of them derived from measured gaps. They were 0.91 and 0.93 eV off (root mean square). Half of the valence offsets were within 0.38 eV, but 19 missed by over 1 eV, and the worst by 3.9 eV. Sorted afterwards, those with a face that is said to be made neutral by a partly filled plane, or with a warning of a field, did no better than predicting no change, and those with a gap of over 6 eV were about 1.2 eV off. The work and the dipole are unchecked. About a fifth of the library was added after this comparison: most of its magnets, ordered alloys and semimetals, every crystal of over 24 atoms, and those with Pr, Nd or a noble gas.", "properties": {"valence offset": {"bar": "missed, with a mean error in a change of 0.92 eV, against a bar of 0.35 and 1.76 for predicting no change", "least_change_taken_as_resolved": "0.95 eV"}, "conduction offset": {"bar": "missed, with a mean error in a change of 0.70 eV, against a bar of 0.35 and 1.42 for predicting no change", "least_change_taken_as_resolved": "0.95 eV"}}}, "known_limit": "Our DFT code often warns that a k-mesh, which is shifted off Γ, lacks the crystal's symmetry. For 107 bulk crystals with that warning, the HSE06 gaps were within 0.1 eV of VASP's. Its effect on the slabs is untested.", "warnings": ["Only those faces of Bi₁₂GeO₂₀ that have small cells were tried, so it may have one of lower energy.", "Nothing tests how far the two crystals would react in time, or whether this interface could be grown. Other faces, endings or oxygen contents can give very different values."], "caution": "Some of these results are doubtful; see the notes after them.", "substrate": {"formula": "Bi12GeO20", "space_group": "I23", "lattice_lengths_A": [10.113, 10.113, 10.113], "face": "(100)", "cells_in_the_ending": 1, "outer_planes_before_relaxing": "O₂, Bi₂GeO₄ at 1.0 Å, Bi₂ at 1.2 Å, O₂ at 2.0 Å", "on_the_relaxed_bare_face": "each element's outermost atom lies at a depth of 0.0 Å for O, 0.8 Å for Bi and 0.8 Å for Ge", "hse06_gap_eV": 3.22, "r2scan_rvv10_gap_without_spin_orbit_coupling_eV": 2.82, "spin_orbit_coupling_included": true, "bare_ionisation_energy_eV": 6.68, "bare_electron_affinity_eV": 3.46}, "film": {"formula": "Ba2ZrS4", "space_group": "I4/mmm", "lattice_lengths_A": [4.958, 4.958, 15.764], "face": "(001)", "cells_in_the_ending": 1, "outer_planes_before_relaxing": "S, Ba at 0.3 Å, ZrS₂ at 2.6 Å", "on_the_relaxed_bare_face": "each element's outermost atom lies at a depth of 0.0 Å for S, 0.4 Å for Ba and 2.5 Å for Zr", "note": "The lattice lengths are the unstrained crystal's, and the bare levels the strained film's.", "hse06_gap_eV": 1.36, "r2scan_rvv10_gap_without_spin_orbit_coupling_eV": 0.9, "spin_orbit_coupling_included": true, "bare_ionisation_energy_eV": 4.99, "bare_electron_affinity_eV": 3.63}, "fit": "4 cells of Ba₂ZrS₄(001) on 1 of Bi₁₂GeO₂₀(100), with [100] along [001], in 102.3 Å² and 216 atoms; the film is strained by +2.0% and +2.0% in the plane and −0.8% along its normal", "values": {"valence_offset_eV": 0.96, "conduction_offset_eV": -0.89, "work_of_separation_J_per_m2": 0.76, "shortest_distance_across_A": 2.55, "interface_dipole_eV": -0.73, "alignment": "straddling (type I), with the lower conduction edge in Ba₂ZrS₄ and the higher valence edge in Ba₂ZrS₄"}, "standard_errors": {}, "definitions": {"valence_offset_eV": "The film's valence edge less the substrate's.", "conduction_offset_eV": "The film's conduction edge less the substrate's.", "work_of_separation_J_per_m2": "The energy to part the interface into two relaxed slabs, with the film still strained.", "shortest_distance_across_A": "The shortest distance between an atom of the substrate and one of the film.", "interface_dipole_eV": "How far joining raises the film's levels against the substrate's, from where a common vacuum level puts them."}, "search": ["the learned potential PET-MAD, with D3's dispersion, relaxed 32 placings of 2 pairs of endings, and has a work of separation of 0.74 J/m² for this one", "Bi₁₂GeO₂₀ ends, before relaxing and in one cell of its face, in O₂, Bi₂GeO₄ at 1.0 Å, Bi₂ at 1.2 Å, O₂ at 2.0 Å", "Ba₂ZrS₄ ends, before relaxing and in one cell of its face, in S, Ba at 0.3 Å, ZrS₂ at 2.6 Å"], "other_endings": ["in the same DFT with Bi₁₂GeO₂₀ ending in O₂, Bi₄O₂ at 0.5 Å, O₄ at 1.2 Å, Bi₄O₂ at 1.8 Å, which ranks 0.18 J/m² behind: valence offset +0.90 eV, conduction offset −0.95 eV, dipole +0.24 eV and work of separation 0.58 J/m², with a bare ionisation energy of 5.65 eV for Bi₁₂GeO₂₀ and Ba–O nearest across (its joined cell's furthest atom, of Ba, moved 0.71 Å; less sure, for a rearranged bare slab)"], "bonding": "shortest distance across 2.55 Å (Ba–O, the film's atom first); contacts within 1.17 times their covalent radii and 0.7 Å of both atoms' shortest: Ba–O 5.9 per nm² at 2.55–2.90 Å, S–Bi 1.0 per nm² at 2.74 Å", "structure": {"cell_A": [[10.113, 0.0, 0.0], [0.0, 10.113, 0.0], [0.0, 0.0, 56.0]], "symbols": "O O Bi Bi Bi Bi O O O O O O O O Bi Bi Bi Bi O O O O Bi Bi O O Ge O O Bi Bi O O O O Bi Bi Bi Bi O O O O O O O O Bi Bi Bi Bi O O O O Bi Bi O O Ge O O Bi Bi O O O O Bi Bi Bi Bi O O O O O O O O Bi Bi Bi Bi O O O O Bi Bi O O Ge O O Bi Bi O O O O Bi Bi Bi Bi O O O O O O O O Bi Bi Bi Bi O O O O Bi Bi O O Ge O O Bi Bi O O S Ba Zr S S Ba S S Ba Zr S S Ba S S Ba Zr S S Ba S S Ba Zr S S Ba S S Ba Zr S S Ba S S Ba Zr S S Ba S S Ba Zr S S Ba S S Ba Zr S S Ba S S Ba Zr S S Ba S S Ba Zr S S Ba S S Ba Zr S S Ba S S Ba Zr S S Ba S", "substrate_atoms": 132, "positions_from_the_learned_potential_A": [[3.46, 5.05, 7.1], [6.66, 5.07, 7.11], [3.26, 9.84, 7.61], [6.85, 0.26, 7.6], [5.0, 3.39, 7.56], [5.12, 6.71, 7.56], [2.2, 8.01, 7.92], [7.9, 2.1, 7.93], [9.89, 6.39, 8.06], [0.22, 3.73, 8.06], [4.97, 8.84, 8.26], [5.14, 1.27, 8.25], [6.97, 7.02, 8.81], [3.15, 3.09, 8.81], [9.82, 1.91, 8.87], [0.29, 8.21, 8.87], [8.16, 5.16, 8.61], [1.96, 4.95, 8.61], [7.63, 9.94, 9.47], [2.48, 0.17, 9.47], [4.24, 6.19, 9.57], [5.87, 3.92, 9.57], [3.27, 1.91, 10.61], [6.84, 8.2, 10.61], [1.32, 7.56, 10.64], [8.79, 2.55, 10.65], [5.06, 5.06, 10.67], [8.78, 7.54, 10.9], [1.33, 2.57, 10.89], [6.85, 1.76, 10.91], [3.26, 8.35, 10.91], [3.98, 4.14, 11.7], [6.13, 5.97, 11.7], [7.65, 0.16, 12.13], [2.47, 9.96, 12.13], [8.29, 4.9, 12.52], [1.82, 5.21, 12.52], [9.96, 8.34, 12.57], [0.15, 1.77, 12.57], [7.04, 3.08, 12.72], [3.08, 7.04, 12.72], [4.93, 1.35, 13.24], [5.18, 8.76, 13.24], [9.99, 3.71, 13.3], [0.12, 6.4, 13.3], [1.98, 1.98, 13.82], [8.13, 8.13, 13.82], [4.9, 6.83, 13.98], [5.21, 3.29, 13.98], [3.23, 0.15, 14.03], [6.88, 9.96, 14.03], [2.56, 4.93, 14.45], [7.56, 5.18, 14.45], [9.09, 1.02, 14.78], [1.02, 9.09, 14.78], [8.34, 6.88, 15.65], [1.77, 3.23, 15.65], [6.4, 2.5, 15.68], [3.71, 7.61, 15.68], [0.0, 0.0, 15.8], [3.71, 2.5, 15.92], [6.4, 7.61, 15.92], [1.77, 6.88, 15.95], [8.34, 3.23, 15.95], [9.09, 9.09, 16.82], [1.02, 1.02, 16.82], [2.56, 5.18, 17.15], [7.56, 4.93, 17.15], [3.23, 9.96, 17.57], [6.88, 0.15, 17.57], [4.9, 3.29, 17.63], [5.21, 6.83, 17.63], [1.98, 8.13, 17.78], [8.13, 1.98, 17.78], [9.99, 6.4, 18.3], [0.12, 3.71, 18.3], [4.93, 8.76, 18.36], [5.18, 1.35, 18.36], [7.04, 7.04, 18.88], [3.08, 3.08, 18.88], [9.96, 1.77, 19.03], [0.15, 8.34, 19.03], [8.29, 5.21, 19.09], [1.82, 4.9, 19.09], [7.61, 9.99, 19.51], [2.5, 0.12, 19.51], [4.03, 6.08, 19.83], [6.08, 4.03, 19.83], [3.29, 1.82, 20.71], [6.83, 8.29, 20.71], [1.35, 7.56, 20.73], [8.76, 2.56, 20.73], [5.06, 5.06, 20.86], [8.76, 7.56, 20.98], [1.35, 2.56, 20.98], [6.83, 1.82, 21.01], [3.29, 8.29, 21.01], [3.95, 4.09, 21.86], [6.15, 6.01, 21.87], [7.56, 0.12, 22.23], [2.55, 9.97, 22.25], [8.22, 4.81, 22.58], [1.91, 5.26, 22.54], [9.92, 8.41, 22.64], [0.18, 1.73, 22.65], [6.98, 3.11, 22.79], [3.17, 6.96, 22.75], [4.96, 1.36, 23.36], [5.16, 8.75, 23.35], [9.83, 3.6, 23.51], [0.4, 6.6, 23.57], [1.99, 2.02, 23.89], [8.12, 8.07, 23.89], [5.0, 6.85, 24.17], [5.09, 3.25, 24.21], [3.29, 0.12, 24.21], [6.85, 9.98, 24.2], [2.51, 5.06, 24.58], [7.62, 5.03, 24.62], [9.01, 0.8, 24.69], [1.16, 9.17, 24.75], [8.25, 6.96, 25.76], [1.81, 3.18, 25.73], [6.43, 2.46, 25.7], [3.61, 7.65, 25.6], [0.01, 10.08, 25.79], [3.75, 2.53, 25.95], [6.32, 7.58, 25.97], [1.69, 6.94, 25.58], [8.33, 3.23, 25.73], [9.49, 8.74, 26.7], [0.66, 1.34, 26.65], [2.54, 4.97, 48.9], [0.04, 7.51, 48.44], [2.56, 4.98, 46.38], [2.56, 7.5, 46.35], [0.03, 4.98, 46.35], [0.02, 7.51, 44.15], [7.61, 10.03, 43.79], [0.02, 7.51, 41.09], [7.61, 10.03, 40.73], [0.02, 7.51, 38.53], [0.03, 4.98, 38.53], [2.55, 7.51, 38.53], [2.55, 4.98, 36.34], [0.02, 7.51, 35.97], [2.55, 4.98, 33.27], [0.02, 7.51, 32.91], [7.56, 10.02, 30.66], [7.58, 7.47, 30.51], [0.02, 10.01, 30.81], [0.16, 7.57, 28.86], [7.47, 0.31, 28.25], [7.6, 4.97, 48.9], [5.09, 7.51, 48.44], [7.62, 4.98, 46.38], [7.62, 7.5, 46.35], [5.08, 4.98, 46.35], [5.08, 7.51, 44.15], [2.55, 10.03, 43.79], [5.08, 7.51, 41.09], [2.55, 10.03, 40.73], [5.08, 7.51, 38.53], [5.09, 4.98, 38.53], [7.61, 7.51, 38.53], [7.61, 4.98, 36.34], [5.08, 7.51, 35.97], [7.61, 4.98, 33.27], [5.08, 7.51, 32.91], [2.6, 10.03, 30.69], [2.58, 7.48, 30.89], [5.08, 10.02, 30.8], [4.92, 7.66, 28.21], [2.64, 9.73, 28.25], [2.54, 10.03, 48.9], [0.04, 2.45, 48.44], [2.56, 10.03, 46.38], [2.56, 2.45, 46.35], [0.03, 10.03, 46.35], [0.02, 2.45, 44.15], [7.61, 4.98, 43.79], [0.02, 2.45, 41.09], [7.61, 4.98, 40.73], [0.02, 2.45, 38.53], [0.03, 10.03, 38.53], [2.55, 2.45, 38.53], [2.55, 10.03, 36.34], [0.02, 2.45, 35.97], [2.55, 10.03, 33.27], [0.02, 2.45, 32.91], [7.61, 4.93, 30.78], [7.6, 2.47, 30.89], [0.02, 4.98, 30.81], [10.07, 2.34, 28.88], [7.89, 4.68, 28.0], [7.6, 10.03, 48.9], [5.09, 2.45, 48.44], [7.62, 10.03, 46.38], [7.62, 2.45, 46.35], [5.08, 10.03, 46.35], [5.08, 2.45, 44.15], [2.55, 4.98, 43.79], [5.08, 2.45, 41.09], [2.55, 4.98, 40.73], [5.08, 2.45, 38.53], [5.09, 10.03, 38.53], [7.61, 2.45, 38.53], [7.61, 10.03, 36.34], [5.08, 2.45, 35.97], [7.61, 10.03, 33.27], [5.08, 2.45, 32.91], [2.58, 5.0, 30.72], [2.6, 2.46, 30.61], [5.1, 4.97, 30.48], [5.11, 2.35, 28.22], [2.34, 5.23, 28.09]], "relaxed_positions_A": [[3.46, 5.05, 7.1], [6.66, 5.07, 7.11], [3.26, 9.84, 7.61], [6.85, 0.26, 7.6], [5.0, 3.39, 7.56], [5.12, 6.71, 7.56], [2.2, 8.01, 7.92], [7.9, 2.1, 7.93], [9.89, 6.39, 8.06], [0.22, 3.73, 8.06], [4.97, 8.84, 8.26], [5.14, 1.27, 8.25], [6.97, 7.02, 8.81], [3.15, 3.09, 8.81], [9.82, 1.91, 8.87], [0.29, 8.21, 8.87], [8.16, 5.16, 8.61], [1.96, 4.95, 8.61], [7.63, 9.94, 9.47], [2.48, 0.17, 9.47], [4.24, 6.19, 9.57], [5.87, 3.92, 9.57], [3.27, 1.91, 10.61], [6.84, 8.2, 10.61], [1.32, 7.56, 10.64], [8.79, 2.55, 10.65], [5.06, 5.06, 10.67], [8.78, 7.54, 10.9], [1.33, 2.57, 10.89], [6.85, 1.76, 10.91], [3.26, 8.35, 10.91], [3.98, 4.14, 11.7], [6.13, 5.97, 11.7], [7.65, 0.16, 12.13], [2.47, 9.96, 12.13], [8.29, 4.9, 12.52], [1.82, 5.21, 12.52], [9.96, 8.34, 12.57], [0.15, 1.77, 12.57], [7.04, 3.08, 12.72], [3.08, 7.04, 12.72], [4.93, 1.35, 13.24], [5.18, 8.76, 13.24], [9.99, 3.71, 13.3], [0.12, 6.4, 13.3], [1.98, 1.98, 13.82], [8.13, 8.13, 13.82], [4.9, 6.83, 13.98], [5.21, 3.29, 13.98], [3.23, 0.15, 14.03], [6.88, 9.96, 14.03], [2.56, 4.93, 14.45], [7.56, 5.18, 14.45], [9.09, 1.02, 14.78], [1.02, 9.09, 14.78], [8.34, 6.88, 15.65], [1.77, 3.23, 15.65], [6.4, 2.5, 15.68], [3.71, 7.61, 15.68], [0.0, 0.0, 15.8], [3.71, 2.5, 15.92], [6.4, 7.61, 15.92], [1.77, 6.88, 15.95], [8.34, 3.23, 15.95], [9.09, 9.09, 16.82], [1.02, 1.02, 16.82], [2.56, 5.18, 17.15], [7.56, 4.93, 17.15], [3.23, 9.96, 17.57], [6.88, 0.15, 17.57], [4.9, 3.29, 17.63], [5.21, 6.83, 17.63], [1.98, 8.13, 17.78], [8.13, 1.98, 17.78], [9.99, 6.4, 18.3], [0.12, 3.71, 18.3], [4.93, 8.76, 18.36], [5.18, 1.35, 18.36], [7.04, 7.04, 18.88], [3.08, 3.08, 18.88], [9.96, 1.77, 19.03], [0.15, 8.34, 19.03], [8.29, 5.21, 19.09], [1.82, 4.9, 19.09], [7.61, 9.99, 19.51], [2.5, 0.12, 19.51], [4.03, 6.08, 19.83], [6.08, 4.03, 19.83], [3.29, 1.82, 20.71], [6.83, 8.29, 20.71], [1.35, 7.56, 20.73], [8.76, 2.56, 20.73], [5.06, 5.06, 20.86], [8.76, 7.56, 20.98], [1.35, 2.56, 20.98], [6.83, 1.82, 21.01], [3.29, 8.29, 21.01], [3.95, 4.09, 21.85], [6.16, 6.01, 21.86], [7.56, 0.11, 22.22], [2.56, 9.98, 22.23], [8.22, 4.81, 22.59], [1.91, 5.26, 22.55], [9.92, 8.4, 22.65], [0.18, 1.74, 22.66], [7.0, 3.11, 22.78], [3.16, 6.97, 22.75], [4.97, 1.37, 23.34], [5.15, 8.75, 23.33], [9.85, 3.6, 23.52], [0.39, 6.59, 23.58], [2.0, 2.02, 23.87], [8.11, 8.05, 23.88], [4.99, 6.85, 24.17], [5.11, 3.25, 24.21], [3.3, 0.13, 24.19], [6.85, 9.98, 24.19], [2.51, 5.08, 24.58], [7.61, 5.01, 24.62], [9.01, 0.77, 24.67], [1.17, 9.18, 24.74], [8.24, 6.96, 25.75], [1.83, 3.17, 25.7], [6.44, 2.43, 25.68], [3.62, 7.66, 25.61], [0.02, 10.08, 25.78], [3.76, 2.52, 25.93], [6.31, 7.6, 25.96], [1.69, 6.96, 25.59], [8.32, 3.23, 25.76], [9.51, 8.71, 26.67], [0.65, 1.35, 26.63], [2.53, 4.97, 48.91], [0.03, 7.51, 48.45], [2.56, 4.98, 46.4], [2.56, 7.51, 46.37], [0.02, 4.98, 46.37], [0.02, 7.51, 44.17], [7.6, 10.04, 43.8], [0.02, 7.51, 41.11], [7.61, 10.04, 40.74], [0.02, 7.51, 38.55], [0.03, 4.98, 38.55], [2.55, 7.51, 38.55], [2.55, 4.98, 36.35], [0.02, 7.51, 35.99], [2.55, 4.98, 33.29], [0.02, 7.51, 32.93], [7.56, 10.03, 30.68], [7.57, 7.48, 30.53], [0.02, 10.02, 30.82], [0.15, 7.59, 28.86], [7.51, 0.34, 28.25], [7.59, 4.97, 48.91], [5.09, 7.51, 48.45], [7.61, 4.98, 46.4], [7.61, 7.51, 46.37], [5.08, 4.98, 46.37], [5.08, 7.51, 44.17], [2.55, 10.04, 43.8], [5.07, 7.51, 41.11], [2.55, 10.04, 40.74], [5.08, 7.51, 38.55], [5.08, 4.98, 38.55], [7.6, 7.51, 38.55], [7.61, 4.98, 36.35], [5.07, 7.51, 35.99], [7.6, 4.98, 33.29], [5.08, 7.51, 32.93], [2.6, 10.03, 30.71], [2.58, 7.48, 30.9], [5.08, 10.03, 30.78], [4.92, 7.61, 28.19], [2.62, 9.71, 28.25], [2.53, 10.03, 48.91], [0.03, 2.45, 48.45], [2.56, 10.04, 46.4], [2.56, 2.45, 46.37], [0.02, 10.04, 46.37], [0.02, 2.45, 44.17], [7.6, 4.98, 43.8], [0.02, 2.45, 41.11], [7.61, 4.98, 40.74], [0.02, 2.45, 38.55], [0.03, 10.04, 38.55], [2.55, 2.45, 38.55], [2.55, 10.04, 36.35], [0.02, 2.45, 35.99], [2.55, 10.04, 33.29], [0.02, 2.45, 32.93], [7.6, 4.94, 30.81], [7.59, 2.48, 30.89], [0.02, 4.98, 30.78], [10.07, 2.34, 28.87], [7.76, 4.71, 27.99], [7.59, 10.03, 48.91], [5.09, 2.45, 48.45], [7.61, 10.04, 46.4], [7.61, 2.45, 46.37], [5.08, 10.04, 46.37], [5.08, 2.45, 44.17], [2.55, 4.98, 43.8], [5.07, 2.45, 41.11], [2.55, 4.98, 40.74], [5.08, 2.45, 38.55], [5.08, 10.04, 38.55], [7.6, 2.45, 38.55], [7.61, 10.04, 36.35], [5.07, 2.45, 35.99], [7.6, 10.04, 33.29], [5.08, 2.45, 32.93], [2.58, 5.0, 30.74], [2.59, 2.46, 30.62], [5.09, 4.97, 30.54], [5.11, 2.36, 28.2], [2.37, 5.22, 28.09]], "largest_force_eV_per_A": 0.071}, "notes_on_the_results": {"warnings": ["The comparison with measurements had no search of the whole zone, and took every spin–orbit shift from r²SCAN, so it doesn't test how the edges of Bi₁₂GeO₂₀ are found here."]}, "run_times": ["structure search with the learned potential PET-MAD and D3 (216 atoms): 954 s on 16 vCPUs (AMD EPYC).", "r²SCAN+rVV10 potentials and edges of a bulk crystal in our DFT code, 2 runs (7 to 33 atoms): 7 to 10 s each on 16 vCPUs (AMD EPYC).", "HSE06 band edges of a bulk crystal in our DFT code (33 atoms): 19 s on 60 vCPUs (AMD EPYC).", "HSE06 band edges of a bulk crystal in our DFT code (7 atoms): 10 s on 16 vCPUs (AMD EPYC).", "r²SCAN+rVV10 relaxation of a slab in our DFT code, 5 runs (84 to 216 atoms): 85 to 737 s each on 16 vCPUs (AMD EPYC, Intel Xeon).", "r²SCAN+rVV10 single point of a slab in our DFT code, 5 runs (84 to 216 atoms): 70 to 233 s each on 16 vCPUs (AMD EPYC, Intel Xeon).", "HSE06 band edges of Bi₁₂GeO₂₀, at listed points and over the zone, in our DFT code (33 atoms): 41 s on 16 vCPUs (AMD EPYC).", "HSE06 band edges of Bi₁₂GeO₂₀ over the zone, without and with spin–orbit coupling, each started from r²SCAN, in our DFT code (33 atoms): 782 s on 16 vCPUs (Intel Xeon).", "HSE06 band edges of Ba₂ZrS₄, at listed points and over the zone, in our DFT code (7 atoms): 15 s on 16 vCPUs (AMD EPYC)."]}